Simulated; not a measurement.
{"property": "nucleation of a metal on a surface: a small cluster, flat against heaped", "metal": "Mn", "atoms": 4, "substrate": "bare TiC(100)", "series": ["Mn clusters on bare TiC(100), by the number of atoms", "Clusters of 4 atoms on bare TiC(100), by the metal", "Clusters of 4 Mn atoms, by the substrate"], "slab": "The slab was cut from the bulk crystal, with 4 atomic layers. The lowest 2 are held at the bulk's places. Its cell has 104 atoms. ", "method": "Plane-wave PAW DFT, with a dipole correction, a 3×3 k-mesh and 0.15 eV of Gaussian smearing, from which the energies are extrapolated to none. r²SCAN+rVV10 (cutoff 510 eV) chose the structures. RPBE (420 eV) and PBEsol (420 eV) relaxed those again wherever they give a value, with no wider search. All are on r²SCAN+rVV10's lattice. In the DFT code each final energy had a search for lower electronic states with collinear spins, which doesn't try every magnetic order. There is no spin–orbit, zero-point or thermal term, and no vibrations were calculated. The free atom is in each method's lowest state, which needn't be the real atom's.", "search": "The learned potentials PET-MAD-S v1.6.0 and PET-OMat-S v1.0.0 (with D3) and a third one relaxed 470 random, grown and altered starts, and any that split or came within 4.3 Å of its periodic image was dropped. r²SCAN+rVV10 at 450 eV on a 2×2 k-mesh shifted off Γ began to relax 18 of their low structures, and went on with 8, of which 3 had the full settings. A potential also chose some of the relaxations' steps, but every structure here ends on DFT's own forces (at most 0.06 eV/Å, or 0.08 in the other relaxed methods).", "definitions": "A cluster is heaped if an atom sits on top of others, or stands over 1.2 Å above one and clearly further from the slab, so an upright one counts. Any other is called flat, and can be tilted, puckered or even three-dimensional. Either may be a saddle. One under which a bond of the slab has parted counts apart, as reacted. Reactions, alloying and defects weren't searched for. But for their difference, the energies are of the lower of flat and heaped, and a positive binding is a gain.", "known_errors": "This method missed our own marks against measurements. In r²SCAN+rVV10, dimers' binding on metals had a median error of 47% (0.09 eV; always guessing the measured median gives 34%), too strong in 6 of 14, with the right sign in 10 of 11 changes over 0.1 eV. Lone atoms' binding, nearly all on metals, had a median error of 26% (0.53 eV; always guessing the measured median gives 15%), too strong in 21 of 26, with the right sign in 48 of 62 changes over 0.1 eV. Whether the flat cluster of six is the lower gave the observed wetting in 50 of 59 pairs, and wrongly said 'wets' in 9 and 'does not wet' in 0, while guessing that metals alone are wetted gets 50. No nitride, silica or passivated face was among these. A search of twice the effort from another seed, on 25 random pairs of this sort, ended over 0.1 eV lower for 8 of 129 structures and as much higher for 1 (by at most 1.2 eV, or 11% of that one's binding against free atoms). It found 6 forms that the first hadn't, and missed 3. With a denser mesh (and a metal one layer thicker) or a wider sheet, the binding per atom of 12 clusters of four against free atoms moved by at most 0.09 eV (2%). Heaped less flat moved by at most 0.11 eV (10% of its mean size), but for one case whose new search missed the lowest heap, by 2.0 eV.", "energies_eV": {"heaped less flat, for the whole cluster (positive if flat is lower)": {"r²SCAN+rVV10": 1.0, "RPBE": 0.98, "PBEsol": 1.75}, "binding per atom, against lone adatoms": {"r²SCAN+rVV10": 0.8, "RPBE": 0.87, "PBEsol": 1.06}, "binding of the last atom, against a lone adatom": {"r²SCAN+rVV10": 1.19, "RPBE": 1.48, "PBEsol": 2.07}, "binding per atom, against free atoms": {"r²SCAN+rVV10": 2.77, "RPBE": 2.4, "PBEsol": 3.52}, "binding against two clusters, of 2 and 2 atoms": {"r²SCAN+rVV10": 1.19, "RPBE": 1.59, "PBEsol": 2.38}}, "agreement_on_the_sign": {"heaped less flat, for the whole cluster (positive if flat is lower)": "all 3 methods agree", "binding per atom, against lone adatoms": "all 3 methods agree"}, "structures_in_r²SCAN+rVV10": {"surface_cell_ang": [[11.02, 0.0], [0.0, 11.02]], "flat": {"shape": "planar", "raised_atoms": 0, "distances_between_neighbours_ang": [2.55, 2.55, 2.55, 2.55, 2.99], "each_atom's_nearest_in_the_slab_ang": ["C 1.96", "C 1.96", "C 2.02", "C 2.02"], "heights_over_the_clean_slab's_highest_atom_but_H_ang": [1.98, 1.98, 2.03, 2.03], "largest_move_of_a_slab_atom_but_H_ang": 0.13, "bader_charge_e": 1.17, "atoms'_Hirshfeld_moments_muB": [4.4, 4.4, -3.8, -3.8], "moment_of_the_cell_muB": 1.5, "work_function_eV": 4.18, "binding_within_the_cluster_lifted_off_and_frozen_eV": 3.35, "binding_of_that_frozen_cluster_to_the_slab_eV": 7.74, "distance_to_its_periodic_image_ang": 7.0, "atoms_from_its_middle_ang": ["Mn -2.03 -0.41 -0.02", "Mn 2.03 0.41 -0.02", "Mn 0.30 -1.47 0.02", "Mn -0.30 1.47 0.02"], "nearest_slab_atoms_ang": ["C -2.16 -0.43 -1.98", "C 2.16 0.43 -1.98", "C 0.43 -2.14 -1.88", "C -0.43 2.14 -1.88", "Ti 0.00 0.00 -2.17", "Ti -1.73 -2.60 -2.09", "Ti 1.73 2.60 -2.09", "Ti 2.60 -1.73 -2.10", "Ti -2.60 1.73 -2.10", "Ti -4.27 -0.86 -2.12", "Ti 4.27 0.86 -2.12"]}, "heaped": {"shape": "three-dimensional", "raised_atoms": 1, "distances_between_neighbours_ang": [2.5, 2.54, 2.59, 2.73, 3.04], "each_atom's_nearest_in_the_slab_ang": ["C 1.93", "C 2.01", "C 4.31", "C 2.01"], "heights_over_the_clean_slab's_highest_atom_but_H_ang": [1.95, 2.04, 4.11, 2.05], "largest_move_of_a_slab_atom_but_H_ang": 0.12, "bader_charge_e": 1.07, "atoms'_Hirshfeld_moments_muB": [3.9, 4.3, -4.8, -4.4], "moment_of_the_cell_muB": -0.7, "work_function_eV": 3.7, "binding_within_the_cluster_lifted_off_and_frozen_eV": 3.69, "binding_of_that_frozen_cluster_to_the_slab_eV": 6.4, "distance_to_its_periodic_image_ang": 7.8, "atoms_from_its_middle_ang": ["Mn -0.45 1.24 -0.59", "Mn 1.71 -0.42 -0.50", "Mn 0.30 0.22 1.57", "Mn -1.56 -1.04 -0.49"], "nearest_slab_atoms_ang": ["C -0.39 1.44 -2.50", "C -2.10 -1.17 -2.41", "C 2.19 -0.31 -2.45", "Ti 0.05 -0.76 -2.69", "Ti -2.56 1.01 -2.64", "Ti 1.77 1.87 -2.62", "Ti 2.61 -2.46 -2.65", "Ti -0.82 3.56 -2.64", "Ti -1.66 -3.31 -2.65", "Ti 4.30 0.13 -2.63", "C 0.46 -2.85 -2.52"]}}, "lone_adatom": {"binding_against_the_free_atom_eV": {"r²SCAN+rVV10": 1.98, "RPBE": 1.53, "PBEsol": 2.46}, "in_r²SCAN+rVV10": {"each_atom's_nearest_in_the_slab_ang": ["C 2.04"], "heights_over_the_clean_slab's_highest_atom_but_H_ang": [2.14], "largest_move_of_a_slab_atom_but_H_ang": 0.09, "bader_charge_e": 0.52, "atoms'_Hirshfeld_moments_muB": [5.4], "moment_of_the_cell_muB": 5.8, "work_function_eV": 4.31}}, "free_atom's_unpaired_electrons": {"r²SCAN+rVV10": 5.0, "RPBE": 5.0, "PBEsol": 5.0}, "clean_slab_in_r²SCAN+rVV10": {"work_function_eV": 4.5}, "other_runs": "Those of the lone adatom, the clean slab and the other references are in this pair's record of two atoms, and each smaller cluster's in its own.", "run_times": ["relaxations with a learned potential, and not DFT, 5 runs (108 atoms): 1 to 17 s each on one shared H100.", "search for a cluster's structures on the learned potential PET-MAD-S v1.6.0 (108 atoms): 660 s on 8 vCPUs (AMD EPYC).", "search for a cluster's structures on the learned potential PET-OMat-S v1.0.0 (108 atoms): 521 s on 8 vCPUs (AMD EPYC).", "r²SCAN+rVV10 points of a first look at a cluster, in the DFT code, 6 runs (108 atoms): 17 to 33 s each on one H100.", "r²SCAN+rVV10 points of a first look at a cluster (first steps chosen on PET-MAD-S v1.6.0, corrected to them), in the DFT code, 5 runs (108 atoms): 26 to 43 s each on one H100.", "r²SCAN+rVV10 points of a first look at a cluster (first steps chosen on PET-OMat-S v1.0.0, corrected to them), in the DFT code, 7 runs (108 atoms): 24 to 26 s each on one H100.", "r²SCAN+rVV10 points that relax a cluster (first steps chosen on PET-OMat-S v1.0.0, corrected to them), in the DFT code, 4 runs (108 atoms): 27 to 82 s each on one H100.", "r²SCAN+rVV10 points that relax a cluster, in the DFT code, 2 runs (108 atoms): 23 to 26 s each on one H100.", "r²SCAN+rVV10 points that relax a cluster (first steps chosen on PET-MAD-S v1.6.0, corrected to them), in the DFT code, 2 runs (108 atoms): 66 to 92 s each on one H100.", "r²SCAN+rVV10 points that relax a cluster, with the search for lower states (first steps chosen on PET-OMat-S v1.0.0, corrected to them), in the DFT code, 2 runs (108 atoms): 78 to 94 s each on one H100.", "r²SCAN+rVV10 points that relax a cluster, with the search for lower states, in the DFT code (108 atoms): 195 s on one H100.", "RPBE points that relax a cluster, with the search for lower states (first steps chosen on PET-OMat-S v1.0.0, corrected to them), in the DFT code, 2 runs (108 atoms): 59 to 77 s each on one H100.", "PBEsol points that relax a cluster, with the search for lower states (first steps chosen on PET-OMat-S v1.0.0, corrected to them), in the DFT code, 2 runs (108 atoms): 60 to 98 s each on one H100.", "r²SCAN+rVV10 single points of a cluster lifted off its slab, with the search for lower states, in the DFT code, 2 runs (4 atoms): 12 to 17 s each on one H100."]}